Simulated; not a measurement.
{"formula": "Mn5FeRh6", "space_group": "Immm", "property": "magnetic ground state among collinear orders", "method": {"name": "r²SCAN", "program": "dft", "known_error": "On metals of V to Ni other than oxides and halides in our tests, it told rightly whether a magnet has a net moment or is an antiferromagnet in 82 of 96, made strong magnets' net moments 14% too large on average, and gave moments to 13 of 22 that have no magnetic order. Its competing phases and elements may have used any of our builds. Put on one zero, their energies agreed within 0.13 meV per atom in nine of ten, but about one magnetic run in fifty ended in another state."}, "notes": ["The moments are spins alone, and a site's is that within a sphere whose radius is about 0.4 of its atom's shortest bond.", "A label such as Mn1 counts that element's sites, in the structure's order.", "Plain r²SCAN's moments in the antiferromagnetic metals that we tested were about right where the measured ones are large, but 1 to 2 μB too high where those are about 2 μB or less. Plain r²SCAN also gives moments, small or large, to many metals that have no magnetic order.", "r²SCAN's large moments on Mn made several metals' volumes over 5% too large in our tests."], "caution": "Some of these results are doubtful; see the notes after them.", "structure": {"cell": {"a": 4.238, "b": 6.182, "c": 12.748}, "sites": [["Mn", "2a", 0, 0, 0], ["Mn", "4i", 0, 0, 0.3311], ["Mn", "4j", 0.5, 0, 0.1651], ["Fe", "2d", 0.5, 0, 0.5], ["Rh", "4h", 0, 0.2433, 0.5], ["Rh", "8l", 0, 0.2534, 0.1659]], "relaxed_in": "r²SCAN", "starting_structure": "a guess, made by putting other elements into another crystal's structure, and relaxing or resizing it with learned potentials"}, "values": {"magnetic_order": "antiferromagnetic", "kind_of_order_is_decided_in_this_method": true, "net_moment_μB_per_formula_unit": 0.0, "site_moments_μB": {"Mn1": [3.91, -3.91], "Mn2": [3.88, -3.88], "Mn3": [3.91, -3.91], "Fe": [3.48, -3.48], "Rh1": [0.79, -0.79], "Rh2": [0.44, -0.44]}, "list_of_orders": [{"order": "the ground state's order (spins opposed in none of the Mn1–Mn3 pairs at 3.02 Å, half of the Mn2–Mn3 pairs at 3.02 Å, all of the Mn1–Mn2 pairs at 4.26 Å and none at 4.28 Å)", "energy_meV_per_magnetic_atom": -2.7}, {"order": "parallel spins", "energy_meV_per_magnetic_atom": 0}, {"order": "spins opposed in all of the Mn1–Mn3 pairs at 3.02 Å, none of the Mn2–Mn3 pairs at 3.02 Å, all of the Mn1–Mn2 pairs at 4.26 Å and all at 4.28 Å", "energy_meV_per_magnetic_atom": 25}, {"order": "Fe opposed to Mn", "energy_meV_per_magnetic_atom": 72}]}, "ground_state": {"method": "r²SCAN", "program": "dft", "energy_above_hull_meV_per_atom": 0}, "notes_on_the_results": {"notes": ["By their coarse meshes of k-points, the list's energies can be several meV off.", "Spins are opposed in all of the Mn2–Mn3 pairs at 2.99 Å and in none of the Fe–Mn2 pairs at 3.02 Å. The spins form (001) layers 2.1 Å apart, three up and three down.", "This is the lowest state found from 30 collinear starts. The list's distances and energies, per Mn or Fe atom, are from rougher runs with fewer k-points, on the structure relaxed from parallel spins. With the two compared states relaxed and with the full k-points, this state lies 13.8 meV per Mn or Fe atom below parallel spins. The list leaves out further states, from +37 up.", "This order ends lower than in the list, after a relaxation that strains the crystal by up to 2.3%.", "The ground state leaves out spin–orbit coupling, which is strong on Rh, and can change or remove the moments, and with them the order and any gap."]}}